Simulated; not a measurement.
{"subject": "Diffusion of C as an interstitial along the coincidence interface of RhAl(110) with O-terminated α-quartz SiO2(0001)", "series": ["Interstitials diffusing along the coincidence interface of RhAl(110) with O-terminated α-quartz SiO2(0001), in which the moving element changes", "Diffusion of C as an interstitial along interfaces of RhAl (CsCl type), in which the liner or cap changes"], "method": "Plane-wave PAW r²SCAN, at a cutoff of 540 eV, with no spin–orbit coupling, zero-point energy, tunnelling or entropy. The periodic cell has 224 sites and one defect, 8.4 Å from its images. Its size is fixed, as are the atoms at its second interface, 12.4 Å away through the RhAl and 11.0 Å on the other side. The perfect crystal's cell has 128 sites, and meshes that are about as dense. A learned potential proposed the defect's forms and the hops between them, some of several atoms at once, from 4.5 Å into the RhAl, where heights are negative, to 1.0 Å beyond the interface. The guest wasn't tried on the sites of the SiO2 or inside that, where it may lie lower. An optimiser of ours then relaxed on r²SCAN's forces the forms that might be lowest, and the forms and saddles of the lowest routes, aiming at 0.03 eV/Å, on 3 k-points and with a Gaussian smearing of 0.25 eV. Those runs had no spin. Hops in which atoms pass from site to site in a ring round the cell, or that take an antisite about half its width from the rest of the defect, were left out. Each relaxed hop was traced from end to end, in steps that move no atom by more than about 1 Å, so a short one may have no points but its ends and its top. No frequencies were calculated. Each energy is a single point on 21 k-points, with a search for lower electronic states, extrapolated from a smearing of 0.15 eV. There the program solves a few k-points and interpolates to the rest, and the search's trials take a coarser mesh. The other methods are such single points on r²SCAN's deciding structures, on 21 k-points, scaled to their own volume of RhAl: PBEsol (510 eV, lengths × 0.9977) and RPBE (510 eV, lengths × 1.0142). Lengths, charges and moments are r²SCAN's. A route is a chain of hops that carries C on without end, at least partly along the named direction, and its migration barrier is its highest point over that defect's lowest form. Each migration barrier counts from the lowest state in its own cell, so where the interface binds the mover it can have a higher one than the crystal and still carry more.", "known_errors": "In random cases without a gap, a second search, twice as hard and on another potential, changed the easiest direction's value by 0.03 eV on average (2% of the mean value), and by over 0.1 eV in 4 of 32, and the other direction's by 0.02 eV on average (1% of the mean value), and by over 0.1 eV in 3 of 32. In tests, mostly of metals' grain boundaries, a new search in a cell of about twice the area changed the easiest direction's value by 0.15 eV on average (8% of the mean value), and by over 0.1 eV in 7 of 12, and the other direction's by 0.13 eV on average (6% of the mean value), and by over 0.1 eV in 3 of 11. One ordered boundary or interface at 0 K isn't a real one, which is more disordered and has many routes.", "lab_check": "This sort missed its lab check, of activation energies along wires' interfaces. Differences between liners or caps were off by 0.39 eV, or 128% of their measured size. Real liners and caps are often amorphous, and ours are crystals.", "clean_interface": {"method": "r²SCAN", "surface_cells_of_wire_and_partner": [10, 6], "angle_between_their_shortest_lattice_vectors_deg": 0.0, "wire_strain_percent": 0, "partner_principal_strains_percent": [0.9, -1.1], "wire_thickness_A": 12.4, "partner_thickness_A": 11.0, "wire_atoms_in_a_full_layer": 20, "wire_atoms_added_at_the_interface": 2, "wires_outer_layers": [{"atoms": 2, "spacing_from_the_partners_first_layer_A": 0.04}, {"atoms": 20, "spacing_from_the_partners_first_layer_A": 2.06}], "pairs_across_the_interface": {"Al-O": {"shortest_A": 1.72, "within_2.24_A": {"pairs_per_nm2": 12.8, "mean_A": 1.83}}, "Al-Si": {"shortest_A": 2.69, "within_2.78_A": {"pairs_per_nm2": 0.8, "mean_A": 2.69}}, "Rh-O": {"shortest_A": 2.26, "within_2.5_A": {"pairs_per_nm2": 2.4, "mean_A": 2.31}}, "Rh-Si": {"shortest_A": 3.27}}, "work_of_parting_one_layer_within_the_wire_J_m2": 3.95, "partner": "Every layer of it has distorted, by 0.22 to 1.19 Å.", "found_by": "learned potentials' searches over translations and the number of the wire's formula units, with the lowest forms relaxed in r²SCAN. The orientation and termination were chosen, and the interface was kept sharp.", "antisites": "The clean interface already has Rh on a site of the crystal's Al (1.0 Å from the plane). Sites here are named by their atoms in the clean cell. So a guest or vacancy in such an atom's place is really on the other sublattice, and its binding includes that antisite's removal, while the other element in its place restores the crystal's order."}, "doubts": ["Some of these results are doubtful; see the notes after them."], "in_the_perfect_crystal": [{"defect": "C as an interstitial", "searched": {"PET-MAD": {"starts": 23, "forms": 2, "paths": 14}, "r²SCAN": {"forms": 2, "paths": 1}}, "forms": [{"form": "A", "C": {"neighbours_A": {"Al": [1.84, 1.85], "Rh": [2.13, 2.13, 2.13, 2.13]}, "next_atom_beyond_those_A": 3.35, "Voronoi_volume_A3": 8.4, "Bader_charge_e": -1.79}, "over_the_lowest_form_eV": {"r²SCAN": 0.0}}, {"form": "B", "C": {"neighbours_A": {"Rh": [1.88, 1.88], "Al": [2.1, 2.1, 2.1, 2.1]}, "next_atom_beyond_those_A": 3.33, "Voronoi_volume_A3": 8.2, "Bader_charge_e": -2.07}, "over_the_lowest_form_eV": {"r²SCAN": 0.4}}], "main_hops": [{"hop": 1, "between_forms": ["A", "B"], "atoms_that_move_A": [["C", 1.49]], "C_at_the_top": {"neighbours_A": {"Rh": [1.92, 1.92], "Al": [1.94, 1.94]}, "next_atom_beyond_those_A": 2.41, "Voronoi_volume_A3": 8.7, "Bader_charge_e": -1.85}, "top_over_its_two_ends_eV": {"r²SCAN": [0.16]}}], "lowest_route_in_any_direction": {"hops_in_a_repeat": 2, "repeat_A": 2.98, "highest_hop": 1}}], "at_the_interface": [{"defect": "C as an interstitial", "searched": {"PET-MAD": {"starts": 224, "forms": 76, "paths": 572}, "r²SCAN": {"forms": 17, "paths": 17, "further_tops_looked_at": 19}}, "forms": [{"form": "A", "C": {"height_A": -0.17, "neighbours_A": {"Rh": [1.79, 1.95, 1.97]}, "next_atom_beyond_those_A": 2.74, "Voronoi_volume_A3": 13.8, "Bader_charge_e": -0.44}, "over_the_lowest_form_eV": {"r²SCAN": 0.0}}, {"form": "B", "C": {"height_A": -1.3, "neighbours_A": {"Rh": [1.81, 2.04, 2.05, 2.07], "Al": [2.13]}, "next_atom_beyond_those_A": 2.92, "Voronoi_volume_A3": 10.1, "Bader_charge_e": -0.81}, "atoms_between_sites": ["C", "Rh"], "host_atoms_well_off_their_sites": 1, "over_the_lowest_form_eV": {"r²SCAN": 0.23}}, {"form": "C", "C": {"height_A": -0.77, "neighbours_A": {"Rh": [1.82, 1.83]}, "next_atom_beyond_those_A": 2.12, "Voronoi_volume_A3": 12.2, "Bader_charge_e": -1.21, "moment_muB": 0.01}, "over_the_lowest_form_eV": {"r²SCAN": 1.7}}, {"form": "D", "C": {"height_A": -0.87, "neighbours_A": {"Rh": [1.85, 1.87], "Al": [2.01, 2.2, 2.26, 2.35]}, "next_atom_beyond_those_A": 2.64, "Voronoi_volume_A3": 9.0, "Bader_charge_e": -1.66, "moment_muB": 0.0}, "over_the_lowest_form_eV": {"r²SCAN": 1.77}}, {"form": "E", "C": {"height_A": -1.45, "neighbours_A": {"Rh": [1.91, 1.94, 2.01], "Al": [2.03, 2.03]}, "next_atom_beyond_those_A": 2.81, "Voronoi_volume_A3": 9.5, "Bader_charge_e": -1.29, "moment_muB": 0.01}, "atoms_between_sites": ["C", "O", "Si"], "host_atoms_well_off_their_sites": 2, "over_the_lowest_form_eV": {"r²SCAN": 1.77}}, {"form": "F", "C": {"height_A": -1.67, "neighbours_A": {"Rh": [2.0, 2.01, 2.13, 2.35], "Al": [2.1, 2.22]}, "next_atom_beyond_those_A": 3.05, "Voronoi_volume_A3": 10.4, "Bader_charge_e": -1.19, "moment_muB": 0.01}, "atoms_between_sites": ["Al", "C"], "host_atoms_well_off_their_sites": 1, "over_the_lowest_form_eV": {"r²SCAN": 1.81}}, {"form": "G", "C": {"height_A": -1.94, "neighbours_A": {"Rh": [1.94, 2.0, 2.13, 2.23], "Al": [1.99, 2.01]}, "next_atom_beyond_those_A": 2.8, "Voronoi_volume_A3": 8.8, "Bader_charge_e": -1.36, "moment_muB": -0.0}, "atoms_between_sites": ["Al", "C", "O", "Si"], "host_atoms_well_off_their_sites": 3, "over_the_lowest_form_eV": {"r²SCAN": 1.92}}, {"form": "H", "C": {"height_A": -1.39, "neighbours_A": {"Rh": [1.88, 1.91, 2.02], "Al": [2.08, 2.09]}, "next_atom_beyond_those_A": 2.81, "Voronoi_volume_A3": 9.8, "Bader_charge_e": -1.18}, "over_the_lowest_form_eV": {"r²SCAN": 1.92}}, {"form": "I", "C": {"height_A": -1.65, "neighbours_A": {"Rh": [1.88, 1.98, 2.1], "Al": [1.97, 2.1]}, "next_atom_beyond_those_A": 2.65, "Voronoi_volume_A3": 9.9, "Bader_charge_e": -1.34, "moment_muB": 0.01}, "atoms_between_sites": ["Al", "C"], "over_the_lowest_form_eV": {"r²SCAN": 2.0}}, {"form": "J", "C": {"height_A": -1.73, "neighbours_A": {"Al": [1.97, 2.09], "Rh": [2.01, 2.07, 2.16, 2.3]}, "next_atom_beyond_those_A": 3.14, "Voronoi_volume_A3": 9.7, "Bader_charge_e": -1.38}, "atoms_between_sites": ["Al", "C"], "over_the_lowest_form_eV": {"r²SCAN": 2.05}}, {"form": "K", "C": {"height_A": -1.06, "neighbours_A": {"Rh": [1.82, 1.83]}, "next_atom_beyond_those_A": 2.11, "Voronoi_volume_A3": 10.3, "Bader_charge_e": -1.28}, "over_the_lowest_form_eV": {"r²SCAN": 2.05}}], "main_hops": [{"hop": 1, "between_forms": ["F", "K"], "atoms_that_move_A": [["C", 1.47], ["Al", 0.85]], "C_at_the_top": {"height_A": -1.42, "neighbours_A": {"Rh": [1.86, 1.87], "Al": [2.01, 2.05]}, "next_atom_beyond_those_A": 2.73, "Voronoi_volume_A3": 10.3, "Bader_charge_e": -1.38}, "top_over_its_two_ends_eV": {"r²SCAN": [0.52, 0.28]}, "top_over_the_lowest_form_eV": {"r²SCAN": 2.33}}, {"hop": 2, "between_forms": ["G", "E"], "atoms_that_move_A": [["C", 1.86]], "C_at_the_top": {"height_A": -1.72, "neighbours_A": {"Rh": [1.88, 2.03], "Al": [2.03, 2.19, 2.22]}, "next_atom_beyond_those_A": 2.57, "Voronoi_volume_A3": 9.8, "Bader_charge_e": -1.57, "moment_muB": -0.0}, "top_over_its_two_ends_eV": {"r²SCAN": [0.43, 0.58]}, "top_over_the_lowest_form_eV": {"r²SCAN": 2.35}}, {"hop": 3, "between_forms": ["C", "B"], "atoms_that_move_A": [["C", 2.96]], "C_at_the_top": {"height_A": -1.23, "neighbours_A": {"Rh": [1.86, 1.86], "Al": [1.98, 2.18]}, "next_atom_beyond_those_A": 2.84, "Voronoi_volume_A3": 11.8, "Bader_charge_e": -1.21}, "top_over_its_two_ends_eV": {"r²SCAN": [0.73, 2.19]}, "top_over_the_lowest_form_eV": {"r²SCAN": 2.42}}, {"hop": 4, "between_forms": ["E", "K"], "atoms_that_move_A": [["C", 2.66], ["Si", 0.9]], "C_at_the_top": {"height_A": -1.53, "neighbours_A": {"Rh": [1.87, 1.99], "Al": [1.96, 2.25]}, "next_atom_beyond_those_A": 2.56, "Voronoi_volume_A3": 10.3, "Bader_charge_e": -1.24, "moment_muB": 0.0}, "top_over_its_two_ends_eV": {"r²SCAN": [0.65, 0.38]}, "top_over_the_lowest_form_eV": {"r²SCAN": 2.42}}, {"hop": 5, "between_forms": ["D", "A"], "atoms_that_move_A": [["C", 3.09]], "C_at_the_top": {"height_A": -0.82, "neighbours_A": {"Rh": [1.83, 1.92], "Al": [1.99, 2.06]}, "next_atom_beyond_those_A": 2.53, "Voronoi_volume_A3": 10.3, "Bader_charge_e": -1.39}, "top_over_its_two_ends_eV": {"r²SCAN": [0.68, 2.44]}, "top_over_the_lowest_form_eV": {"r²SCAN": 2.44}}, {"hop": 6, "between_forms": ["H", "I"], "atoms_that_move_A": [["C", 1.69]], "C_at_the_top": {"height_A": -1.37, "neighbours_A": {"Rh": [1.9, 2.02], "Al": [1.99]}, "next_atom_beyond_those_A": 2.37, "Voronoi_volume_A3": 10.8, "Bader_charge_e": -1.1}, "top_over_its_two_ends_eV": {"r²SCAN": [0.58, 0.49]}, "top_over_the_lowest_form_eV": {"r²SCAN": 2.5}}, {"hop": 7, "between_forms": ["G", "J"], "atoms_that_move_A": [["C", 2.44], ["Si", 1.12], ["O", 0.95]], "C_at_the_top": {"height_A": -1.44, "neighbours_A": {"Rh": [1.82, 1.85], "Al": [2.02, 2.07]}, "next_atom_beyond_those_A": 2.73, "Voronoi_volume_A3": 10.5, "Bader_charge_e": -1.22}, "top_over_its_two_ends_eV": {"r²SCAN": [0.58, 0.45]}, "top_over_the_lowest_form_eV": {"r²SCAN": 2.5}}], "lowest_route_along_[001]": {"hops_in_a_repeat": 13, "repeat_A": {"[001]": 14.89, "[1-10]": 8.43}, "highest_hop": 6, "migration_barrier_eV": {"r²SCAN": 2.5, "PBEsol": 2.78, "RPBE": 2.36}}, "lowest_route_along_[1-10]": {"hops_in_a_repeat": 6, "repeat_A": {"[001]": 0.0, "[1-10]": 8.43}, "highest_hop": 7, "migration_barrier_eV": {"r²SCAN": 2.5, "PBEsol": 2.54, "RPBE": 2.17}}}], "result": {"along [001]": {"migration_barrier_eV": {"r²SCAN": 2.5, "PBEsol": 2.78, "RPBE": 2.36}}, "along [1-10]": {"migration_barrier_eV": {"r²SCAN": 2.5, "PBEsol": 2.54, "RPBE": 2.17}}, "segregation_energy_eV_negative_if_bound": {"r²SCAN": -4.1, "PBEsol": -3.94, "RPBE": -3.6}, "easiest_top_over_the_lowest_state_in_the_perfect_crystal_eV": {"r²SCAN": -1.6, "PBEsol": -1.4, "RPBE": -1.43}, "easiest_direction_less_the_perfect_crystal_eV": {"r²SCAN": 1.93, "PBEsol": 2.01, "RPBE": 1.7}, "with_the_segregation_energy_counted": {"about": "That difference plus the segregation energy is the change in the activation energy of the flux that this defect carries, while it's dilute and in equilibrium with the perfect crystal. A strongly bound one soon fills its sites, and then gains less. Another defect may carry more.", "easiest_direction_less_the_perfect_crystal_eV": {"r²SCAN": -2.17, "PBEsol": -1.93, "RPBE": -1.91}, "agreement": "The methods agree on the sign. In r²SCAN, PBEsol and RPBE that flux has a lower activation energy along the interface. They span 0.26 eV, or 12% of the largest."}, "log10_rates": {"about": "The common logarithm of (kT/h) exp(−E/kT), per second, with that migration barrier as E. The prefactor is assumed, and entropies and correlation are left out, so it may be off by a few powers of ten. It's for a defect that is already there.", "at_100_C": {"easiest direction": {"r²SCAN": -20.9, "PBEsol": -21.4, "RPBE": -16.4, "spread": 5.0}, "perfect crystal": {"r²SCAN": 5.3, "PBEsol": 5.7, "RPBE": 6.5, "spread": 1.2}}, "at_400_C": {"easiest direction": {"r²SCAN": -5.6, "PBEsol": -5.9, "RPBE": -3.1, "spread": 2.8}, "perfect crystal": {"r²SCAN": 9.0, "PBEsol": 9.2, "RPBE": 9.6, "spread": 0.6}}}}, "structures": {"of": "C as an interstitial, at the interface, relaxed in r²SCAN", "cell_A": [[0.0, 8.4245, 0.0], [-14.8926, 0.0, 0.0], [0.5693, 0.2004, 23.4122]], "interface_at_z_A": 11.71, "symbols": "Rh Al Rh Al Rh Al Rh Al Rh Al Rh Al Rh Al Rh Al Rh Al Rh Al Si Si Si Si Si Si O O O O O O O O O O O O Rh Al Rh Al Rh Al Rh Al Rh Al Rh Al Rh Al Rh Al Rh Al Rh Al Rh Al Rh Al Rh Al Rh Al Rh Al Rh Al Rh Al Rh Al Rh Al Rh Al Rh Al Rh Al Rh Al Rh Al Rh Al Rh Al Rh Al Rh Al Rh Al Rh Al Rh Al Rh Al Rh Al Rh Al Rh Al Rh Al Rh Al Rh Al Rh Al Rh Al Rh Al Rh Al Rh Al Rh Al Rh Al Rh Al Rh Al Rh Al Rh Al Rh Al O O O O O O O O O O O O Si Si Si Si Si Si O O O O O O O O O O O O Si Si Si Si Si Si O O O O O O O O O O O O Si Si Si Si Si Si O O O O O O O O O O O O Si Si Si Si Si Si O O O O O O O O O O O O Al Rh C", "lowest_form_A": [[3.17, -7.26, 0.22], [4.72, -5.04, 0.03], [3.1, -3.17, 0.22], [5.04, -0.74, 22.9], [6.03, -7.34, 0.19], [8.15, -4.8, 23.32], [6.08, -2.98, 0.19], [8.23, -0.65, 23.36], [9.06, -7.19, 0.19], [11.28, -4.9, 23.24], [9.14, -3.03, 0.22], [10.59, -0.75, 0.02], [12.22, -7.29, 0.12], [14.21, -4.83, 23.27], [12.11, -3.0, 0.2], [14.55, -0.77, 22.61], [0.2, -7.35, 0.22], [2.4, -5.01, 22.83], [0.26, -3.02, 0.2], [1.74, -0.86, 0.12], [14.71, -5.63, 20.79], [9.77, -5.46, 20.76], [4.69, -5.9, 20.79], [12.27, -1.31, 20.73], [7.25, -1.42, 20.7], [2.27, -1.64, 20.82], [13.47, -5.75, 21.83], [8.57, -5.67, 21.83], [3.28, -5.98, 21.59], [11.27, -1.56, 21.98], [5.92, -1.59, 21.62], [0.87, -1.76, 21.62], [10.96, -4.73, 21.54], [5.82, -5.61, 21.92], [0.83, -4.96, 21.92], [8.46, -0.96, 21.65], [3.32, -1.21, 22.04], [13.46, -0.4, 21.31], [3.18, -5.08, 2.18], [4.66, -2.95, 2.17], [3.21, -0.86, 2.18], [4.66, -7.18, 2.17], [6.17, -5.05, 2.16], [7.64, -2.94, 2.13], [6.16, -0.85, 2.18], [7.61, -7.17, 2.14], [9.13, -5.06, 2.15], [10.63, -2.96, 2.15], [9.14, -0.83, 2.16], [10.64, -7.16, 2.08], [12.12, -5.09, 2.11], [13.6, -2.96, 2.12], [12.1, -0.83, 2.16], [13.6, -7.19, 2.14], [0.2, -5.06, 2.13], [1.69, -2.98, 2.19], [0.19, -0.89, 2.19], [1.69, -7.17, 2.17], [3.18, -2.95, 4.28], [4.69, -0.85, 4.25], [3.18, -7.17, 4.29], [4.67, -5.06, 4.22], [6.16, -2.95, 4.28], [7.64, -0.84, 4.22], [6.16, -7.14, 4.28], [7.65, -5.05, 4.22], [9.13, -2.94, 4.26], [10.63, -0.84, 4.21], [9.13, -7.16, 4.25], [10.62, -5.07, 4.19], [12.11, -2.96, 4.24], [13.59, -0.86, 4.22], [12.11, -7.16, 4.25], [13.61, -5.07, 4.18], [0.2, -2.96, 4.27], [1.69, -0.86, 4.21], [0.2, -7.18, 4.25], [1.69, -5.07, 4.21], [3.18, -0.84, 6.34], [4.68, -7.16, 6.4], [3.19, -5.05, 6.33], [4.67, -2.95, 6.39], [6.17, -0.83, 6.35], [7.65, -7.16, 6.38], [6.16, -5.04, 6.34], [7.65, -2.94, 6.39], [9.12, -0.84, 6.33], [10.61, -7.17, 6.36], [9.12, -5.05, 6.33], [10.62, -2.95, 6.36], [12.11, -0.86, 6.32], [13.6, -7.18, 6.34], [12.1, -5.06, 6.28], [13.6, -2.96, 6.37], [0.2, -0.85, 6.32], [1.69, -7.17, 6.38], [0.2, -5.06, 6.3], [1.69, -2.95, 6.38], [3.19, -7.15, 8.44], [4.67, -5.05, 8.48], [3.18, -2.96, 8.45], [4.65, -0.84, 8.44], [6.16, -7.16, 8.46], [7.63, -5.05, 8.44], [6.16, -2.92, 8.45], [7.66, -0.83, 8.52], [9.13, -7.18, 8.45], [10.6, -5.08, 8.39], [9.13, -2.93, 8.47], [10.58, -0.85, 8.44], [12.11, -7.18, 8.37], [13.59, -5.08, 8.33], [12.09, -2.98, 8.39], [13.64, -0.86, 8.44], [0.22, -7.18, 8.41], [1.7, -5.07, 8.4], [0.21, -2.96, 8.42], [1.67, -0.85, 8.47], [3.1, -5.14, 10.4], [4.7, -2.96, 10.78], [3.14, -0.89, 10.38], [4.63, -7.12, 10.69], [6.17, -5.08, 10.4], [7.62, -2.86, 10.66], [6.1, -0.89, 10.4], [7.7, -7.16, 10.9], [9.17, -5.12, 10.38], [10.61, -2.91, 10.87], [9.19, -0.82, 10.54], [10.77, -7.21, 10.69], [12.11, -4.97, 10.4], [13.55, -2.98, 10.91], [12.13, -0.98, 10.36], [13.16, -0.92, 12.6], [14.96, -4.99, 10.35], [1.69, -3.0, 10.79], [15.08, -1.0, 10.5], [1.6, -7.19, 10.72], [12.18, -4.95, 13.83], [7.73, -3.76, 12.21], [2.26, -3.95, 12.2], [9.46, -0.79, 12.78], [5.05, -8.11, 12.12], [14.77, -0.51, 13.07], [10.81, -6.96, 12.54], [7.32, -6.97, 12.62], [1.63, -7.05, 12.44], [10.24, -3.35, 12.66], [4.51, -2.76, 12.52], [13.39, -2.77, 12.76], [10.4, -8.21, 13.53], [6.14, -7.83, 13.32], [0.99, -7.9, 13.63], [8.78, -3.63, 13.41], [3.41, -3.61, 13.32], [13.23, -3.78, 14.04], [14.63, -4.41, 14.51], [9.4, -5.09, 13.99], [4.15, -4.92, 13.92], [11.92, -0.55, 14.01], [6.75, -0.78, 13.92], [2.19, -0.32, 14.32], [9.96, -7.47, 14.9], [5.37, -7.12, 14.56], [15.16, -7.01, 14.77], [8.11, -2.9, 14.68], [2.68, -2.89, 14.57], [12.67, -2.8, 15.21], [14.72, -5.67, 15.53], [9.54, -5.99, 15.4], [4.62, -5.84, 15.16], [12.13, -1.34, 15.52], [7.17, -1.65, 15.19], [2.24, -1.56, 15.35], [13.29, -5.89, 16.24], [8.1, -6.02, 16.06], [3.3, -6.22, 16.02], [10.69, -1.4, 16.16], [5.82, -2.08, 15.98], [0.78, -1.71, 16.03], [10.66, -5.36, 16.36], [5.64, -5.12, 16.19], [0.9, -5.3, 16.67], [8.1, -0.87, 16.26], [3.33, -1.27, 16.5], [13.26, -0.63, 16.41], [12.05, -5.51, 17.2], [6.98, -5.4, 17.05], [2.38, -5.61, 17.2], [9.44, -1.06, 17.14], [4.81, -1.46, 17.09], [14.63, -1.17, 17.13], [12.36, -4.13, 17.98], [7.49, -4.01, 17.66], [2.97, -4.22, 17.77], [9.72, -8.09, 17.9], [5.29, -0.01, 17.6], [15.21, 0.09, 17.95], [11.9, -6.69, 18.28], [6.78, -6.43, 18.27], [2.32, -6.67, 18.41], [9.33, -2.28, 18.19], [4.74, -2.42, 18.4], [14.33, -2.4, 18.14], [10.84, -7.67, 18.99], [6.03, -7.74, 18.84], [1.3, -7.72, 19.07], [8.44, -3.45, 18.84], [3.79, -3.58, 19.0], [13.46, -3.48, 18.96], [14.44, -4.64, 19.55], [9.35, -4.64, 19.42], [4.7, -4.69, 19.72], [11.59, -0.59, 19.46], [7.07, -0.36, 19.5], [2.2, -0.47, 19.73], [10.18, -6.95, 20.26], [4.99, -7.28, 20.0], [15.33, -7.0, 20.23], [7.55, -2.87, 20.04], [2.75, -2.99, 20.11], [12.78, -2.76, 20.22], [10.91, -5.14, 12.7], [13.54, -7.25, 10.76], [13.56, -5.65, 11.54]], "top_of_the_easiest_route_A": [[3.17, -7.26, 0.22], [4.72, -5.04, 0.03], [3.1, -3.17, 0.22], [5.04, -0.74, 22.9], [6.03, -7.34, 0.19], [8.15, -4.8, 23.32], [6.08, -2.98, 0.19], [8.23, -0.65, 23.36], [9.06, -7.19, 0.19], [11.28, -4.9, 23.24], [9.14, -3.03, 0.22], [10.59, -0.75, 0.02], [12.22, -7.29, 0.12], [14.21, -4.83, 23.27], [12.11, -3.0, 0.2], [14.55, -0.77, 22.61], [0.2, -7.35, 0.22], [2.4, -5.01, 22.83], [0.26, -3.02, 0.2], [1.74, -0.86, 0.12], [14.71, -5.63, 20.79], [9.77, -5.46, 20.76], [4.69, -5.9, 20.79], [12.27, -1.31, 20.73], [7.25, -1.42, 20.7], [2.27, -1.64, 20.82], [13.47, -5.75, 21.83], [8.57, -5.67, 21.83], [3.28, -5.98, 21.59], [11.27, -1.56, 21.98], [5.92, -1.59, 21.62], [0.87, -1.76, 21.62], [10.96, -4.73, 21.54], [5.82, -5.61, 21.92], [0.83, -4.96, 21.92], [8.46, -0.96, 21.65], [3.32, -1.21, 22.04], [13.46, -0.4, 21.31], [3.18, -5.08, 2.19], [4.65, -2.94, 2.16], [3.2, -0.85, 2.19], [4.66, -7.17, 2.17], [6.16, -5.04, 2.16], [7.63, -2.94, 2.12], [6.15, -0.84, 2.18], [7.6, -7.16, 2.13], [9.12, -5.05, 2.15], [10.62, -2.96, 2.15], [9.12, -0.83, 2.16], [10.63, -7.16, 2.08], [12.11, -5.09, 2.1], [13.59, -2.95, 2.11], [12.09, -0.83, 2.16], [13.6, -7.19, 2.14], [0.19, -5.06, 2.12], [1.69, -2.97, 2.19], [0.18, -0.88, 2.18], [1.68, -7.16, 2.17], [3.17, -2.94, 4.28], [4.68, -0.83, 4.25], [3.18, -7.16, 4.3], [4.65, -5.04, 4.23], [6.16, -2.94, 4.27], [7.63, -0.83, 4.22], [6.14, -7.13, 4.28], [7.64, -5.05, 4.22], [9.12, -2.93, 4.26], [10.62, -0.84, 4.21], [9.12, -7.15, 4.25], [10.6, -5.06, 4.18], [12.1, -2.96, 4.23], [13.57, -0.86, 4.21], [12.09, -7.15, 4.24], [13.59, -5.07, 4.17], [0.18, -2.96, 4.26], [1.68, -0.85, 4.2], [0.19, -7.17, 4.24], [1.68, -5.06, 4.21], [3.17, -0.83, 6.36], [4.66, -7.12, 6.41], [3.17, -5.02, 6.36], [4.68, -2.93, 6.36], [6.16, -0.8, 6.35], [7.64, -7.14, 6.39], [6.14, -5.03, 6.35], [7.63, -2.93, 6.39], [9.1, -0.83, 6.33], [10.59, -7.17, 6.35], [9.11, -5.04, 6.33], [10.6, -2.95, 6.35], [12.09, -0.86, 6.3], [13.57, -7.18, 6.32], [12.07, -5.06, 6.27], [13.56, -2.95, 6.34], [0.18, -0.84, 6.3], [1.69, -7.15, 6.36], [0.18, -5.07, 6.28], [1.65, -2.95, 6.35], [3.16, -7.1, 8.51], [4.64, -5.0, 8.49], [3.08, -2.91, 8.45], [4.69, -0.78, 8.4], [6.15, -7.12, 8.48], [7.61, -5.03, 8.44], [6.12, -2.89, 8.44], [7.65, -0.81, 8.53], [9.12, -7.16, 8.46], [10.58, -5.06, 8.42], [9.1, -2.92, 8.47], [10.56, -0.85, 8.44], [12.08, -7.21, 8.36], [13.52, -5.08, 8.3], [12.07, -2.97, 8.37], [13.64, -0.86, 8.46], [0.18, -7.19, 8.37], [1.61, -5.06, 8.42], [0.15, -2.98, 8.36], [1.62, -0.81, 8.4], [3.03, -4.87, 10.43], [4.72, -2.93, 10.96], [3.21, -0.84, 10.33], [4.63, -6.96, 10.72], [6.14, -5.0, 10.41], [7.61, -2.83, 10.67], [6.07, -0.87, 10.41], [7.69, -7.16, 10.9], [9.1, -5.13, 10.4], [10.6, -2.98, 10.86], [9.18, -0.84, 10.55], [10.79, -7.24, 10.69], [12.06, -5.09, 10.34], [13.44, -3.12, 10.85], [12.14, -1.02, 10.36], [13.18, -0.96, 12.58], [14.86, -5.14, 10.29], [1.14, -3.5, 11.55], [15.25, -1.24, 10.52], [1.51, -7.17, 10.68], [12.29, -5.07, 13.63], [7.78, -3.79, 12.19], [2.19, -4.19, 12.73], [9.43, -0.84, 12.8], [5.0, -8.03, 12.12], [14.73, -0.52, 13.17], [10.81, -7.04, 12.53], [7.3, -7.0, 12.63], [1.66, -7.17, 12.4], [10.28, -3.37, 12.67], [4.4, -2.72, 12.65], [13.41, -2.8, 12.74], [10.4, -8.27, 13.52], [6.12, -7.85, 13.32], [1.02, -7.95, 13.64], [8.81, -3.64, 13.41], [3.47, -3.66, 13.57], [13.21, -3.84, 13.99], [14.64, -4.41, 14.49], [9.42, -5.12, 13.99], [4.38, -4.9, 14.04], [11.91, -0.62, 13.99], [6.71, -0.83, 13.88], [2.21, -0.41, 14.3], [9.97, -7.51, 14.89], [5.4, -7.2, 14.62], [15.28, -6.98, 14.77], [8.09, -2.93, 14.66], [2.84, -2.93, 14.87], [12.56, -2.92, 15.16], [14.77, -5.66, 15.52], [9.57, -6.02, 15.39], [4.68, -5.9, 15.25], [12.12, -1.42, 15.48], [7.16, -1.67, 15.17], [2.3, -1.54, 15.45], [13.33, -5.9, 16.21], [8.14, -6.04, 16.09], [3.3, -6.23, 16.03], [10.68, -1.45, 16.15], [5.81, -2.06, 15.99], [0.83, -1.71, 16.1], [10.72, -5.38, 16.31], [5.67, -5.23, 16.34], [0.93, -5.25, 16.66], [8.11, -0.88, 16.23], [3.35, -1.1, 16.59], [13.27, -0.73, 16.36], [12.09, -5.53, 17.17], [7.06, -5.43, 17.12], [2.4, -5.59, 17.2], [9.44, -1.06, 17.12], [4.84, -1.4, 17.12], [14.63, -1.19, 17.15], [12.38, -4.14, 17.96], [7.54, -4.0, 17.65], [3.01, -4.22, 17.78], [9.75, -8.09, 17.86], [5.39, 0.04, 17.59], [15.16, 0.1, 17.96], [11.93, -6.7, 18.26], [6.91, -6.42, 18.38], [2.29, -6.67, 18.4], [9.34, -2.24, 18.21], [4.75, -2.38, 18.42], [14.34, -2.4, 18.16], [10.85, -7.67, 18.97], [6.09, -7.71, 18.87], [1.28, -7.73, 19.07], [8.46, -3.43, 18.85], [3.82, -3.56, 19.0], [13.46, -3.49, 18.97], [14.44, -4.65, 19.55], [9.38, -4.62, 19.43], [4.71, -4.68, 19.73], [11.59, -0.59, 19.46], [7.1, -0.36, 19.51], [2.18, -0.47, 19.72], [10.18, -6.94, 20.23], [5.01, -7.28, 19.99], [15.33, -7.0, 20.24], [7.54, -2.87, 20.04], [2.76, -2.99, 20.11], [12.76, -2.76, 20.21], [10.89, -5.2, 12.64], [13.6, -7.34, 10.63], [2.44, -2.58, 10.34]]}, "notes_on_the_results": {"doubts": ["For C as an interstitial, at the interface: the host can rebuild around it into a structure that is 0.32 eV lower in r²SCAN, at the relaxations' settings. That was set aside, so its forms here are only metastable, and a route through rebuilt ones might have a lower top."]}, "run_times": ["search for forms and paths on the learned potential PET-MAD (225 atoms): 10,650 s on 16 vCPUs (AMD EPYC).", "r²SCAN relaxations of forms, paths and saddles in the DFT code, 45 runs (225 atoms): 298 to 3,537 s each on 16 vCPUs (AMD EPYC, AMD EPYC 9755, Intel Xeon, Intel Xeon 6975P-C, Intel Xeon Platinum 8259CL, Intel Xeon Platinum 8488C).", "search for forms and paths on the learned potential PET-MAD, 10 runs (129 to 225 atoms): 2 to 5,123 s each on 8 vCPUs (AMD EPYC, Intel Xeon).", "r²SCAN single point, with a search for lower electronic states, in the DFT code, 22 runs (129 to 225 atoms): 37 to 95 s each on one H100.", "PBEsol stresses of the perfect crystal, for its lattice, in the DFT code (2 atoms): 10 s on 16 vCPUs (AMD EPYC).", "PBEsol single point, with a search for lower electronic states, in the DFT code, 6 runs (129 to 225 atoms): 25 to 33 s each on one H100.", "RPBE stresses of the perfect crystal, for its lattice, in the DFT code (2 atoms): 8 s on 16 vCPUs (AMD EPYC).", "RPBE single point, with a search for lower electronic states, in the DFT code, 7 runs (129 to 225 atoms): 25 to 49 s each on one H100.", "PBEsol single point, with a search for lower electronic states, in the DFT code, 2 runs (128 to 224 atoms): 127 to 582 s each on 16 vCPUs (AMD EPYC).", "RPBE single point, with a search for lower electronic states, in the DFT code, in which at least one calculation stopped for want of memory (224 atoms): 576 s on 16 vCPUs (AMD EPYC).", "r²SCAN relaxations of forms, paths and saddles in the DFT code, 3 runs (129 atoms): 500 to 941 s each on 8 vCPUs (Intel Xeon).", "r²SCAN single point, with a search for lower electronic states, in the DFT code (128 atoms): 35 s on one H200.", "RPBE single point, with a search for lower electronic states, in the DFT code (128 atoms): 123 s on 16 vCPUs (AMD EPYC)."]}